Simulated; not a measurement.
{"formula": "Ca4Pd4Sn3", "space_group": "C2/c", "property": "Bader charges", "method": {"name": "r²SCAN, with Bader's analysis of the density", "program": "our DFT code", "known_error": "In our tests on over 100 crystals, our DFT code's and VASP's mean charges of an element differed by 0.01 e in the median, and by about 0.3 e at most, in perchlorates, where our DFT code's match a calculation with all the electrons."}, "notes": ["Sites are numbered by element in the order of the structure's list, and are given only where an element's atoms differ by 0.05 e or more.", "A Bader charge is not an oxidation state: in a salt it's usually smaller, and in an alloy it also counts how the atoms share the space.", "Our own script averages the atoms' charges, and gives any maximum of the density on a bond between two like atoms of a non-metal or metalloid to those atoms.", "Electrons between the atoms, as in an electride, count as an atom's unless the density has a maximum there.", "The values leave out spin–orbit coupling."], "values": {"mean_charges_e": {"Ca": 1.39, "Pd": -1.09, "Sn": -0.4}, "charges_of_unlike_sites_e": {"Pd1": -1.16, "Pd2": -1.01, "Sn1": -0.53, "Sn2": -0.34}, "mean_basin_volumes_Å3": {"Ca": 14.7, "Pd": 27.3, "Sn": 29.1}}, "structure": {"cell": {"a": 22.021, "b": 5.923, "c": 8.332, "beta": 110.06}, "sites": [["Ca", "8f", 0.0646, 0.1539, 0.1658], ["Ca", "8f", 0.172, 0.3876, 0.9003], ["Pd", "8f", 0.0612, 0.372, 0.5156], ["Pd", "8f", 0.2224, 0.1488, 0.319], ["Sn", "4e", 0, 0.658, 0.25], ["Sn", "8f", 0.1676, 0.1179, 0.5576]], "relaxed_in": "r²SCAN", "starting_structure": "a guess, made by putting other elements into another crystal's structure, and relaxing or resizing it with learned potentials"}, "ground_state": {"method": "r²SCAN", "program": "our DFT code", "energy_above_hull_meV_per_atom": 0, "magnetic_order": "none"}, "run_times": {"this_property": ["Our DFT code, r²SCAN single point with Bader charges (22 atoms, 200 k-points): 65 s on 16 vCPUs (Intel Xeon)."]}}